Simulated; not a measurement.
{"formula": "CsY(NH2)4", "space_group": "C2/c", "property": "band gap", "method": {"name": "HSE06, without phonons or spin–orbit coupling, but for the values that name the coupling", "program": "dft", "known_error": "In our tests on 150 semiconductors to which it gave 1 to 4 eV, HSE06 missed the measured gap by 0.3 eV on average, and was up to about 1 eV too narrow in ionic ones."}, "notes": ["HSE06's band edges were sought on its k-mesh, at points where the ground state's bands lie at or near their edges, and where its own levels pointed to a narrower gap. So a place that symmetry doesn't fix is usually taken from those bands, and is only rough.", "Coordinates of k are in the reciprocal axes of the conventional cell."], "structure": {"cell": {"a": 7.329, "b": 17.94, "c": 5.827, "beta": 112.77}, "sites": [["Cs", "4e", 0, 0.193, 0.25], ["Y", "4e", 0, 0.4362, 0.25], ["N", "8f", 0.204, 0.3457, 0.1745], ["N", "8f", 0.1944, 0.4594, 0.6798], ["H", "8f", 0.1551, 0.3174, 1.0099], ["H", "8f", 0.166, 0.02, 0.2695], ["H", "8f", 0.1579, 0.1372, 0.8053], ["H", "8f", 0.1994, 0.4253, 0.8224]], "relaxed_in": "r²SCAN", "starting_structure": "a guess, made by putting other elements into another crystal's structure, and relaxing or resizing it with learned potentials"}, "values": {"band_gap_eV": 3.94, "gap_type": "indirect", "valence_top_at": "near k = (0.24, 0, 0.17)", "conduction_bottom_at": "Γ", "least_direct_gap_eV": 4.02, "least_direct_gap_at": "Γ", "band_gap_with_spin_orbit_eV": 3.94}, "ground_state": {"method": "r²SCAN", "program": "dft", "energy_above_hull_meV_per_atom": 0, "band_gap_eV": 3.06, "magnetic_order": "none"}, "notes_on_the_results": {"notes": ["Spin–orbit coupling doesn't change the gap in r²SCAN on this structure, and so is taken not to change HSE06's."]}, "run_times": {"this_property": ["HSE06 single point with band energies (28 atoms, 24 k-points, bands at 3 k-points): 25 s on 16 vCPUs (Intel Xeon).", "r²SCAN+SOC single point with band energies (28 atoms, 32 k-points, with a search for the band edges over many further k-points): 23 s on 16 vCPUs (Intel Xeon).", "Together these used 13 vCPU-minutes.", "Of these, the runs added for a study of the band edges with spin–orbit coupling (methods run: r²SCAN+SOC) used 6.1 vCPU-minutes.", "A calculation may also rest on runs that weren't added for it."]}}